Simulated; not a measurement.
{"formula": "KNaCmNbO5", "space_group": "P4/nmm", "property": "effective masses", "method": {"name": "r²SCAN without spin–orbit coupling or phonons, as the bare bands' conductivity masses, averaged over each edge's carriers at 300 K", "program": "The DFT code and BoltzTraP2 26.3.1"}, "notes": ["A carrier's mass is the harmonic mean over directions.", "The distance to the next band is the least at one k-point, among the states within 0.1 eV of the edge.", "The moments are held in their order, which a real crystal may have lost at 300 K. Another order, even of nearly the same energy, can halve or double a heavy mass.", "Values are capped at 50 mₑ. A heavier mass is only rough, and the interpolation's noise can make it far too light.", "In reality an actinide's 5f bands are much changed by spin–orbit coupling and by correlation, which are left out, so the figures for any edge that is made of them are only a rough guide.", "The remaining notes are on the crystal's structure and ground state.", "Nearly all the compounds of Cm from which the hull is built are copies of like elements' compounds, so a missing competing phase is likelier than usual.", "The gap in r²SCAN is typically 20 to 30% too narrow, by our tests.", "With spin–orbit coupling a gap in r²SCAN is usually too narrow, so it needn't be nearer the real one than the gap without.", "r²SCAN can choose the wrong magnetic order, or give one to a crystal that really has none."], "caution": "Some of these results are doubtful; see the notes after them.", "values": {"electron_mass_mₑ": 1.1, "electron_masses_by_direction_mₑ": {"in the ab plane": 0.89, "along c": 1.6}, "electron_density_of_states_mass_mₑ": 1.0, "effective_density_of_conduction_states_at_300_K_per_cm3": 2.7e+19, "conduction_bottom_at": "Z", "distance_to_the_next_conduction_band_of_its_spin_eV": 0.06, "hole_mass_mₑ": 3.0, "hole_masses_by_direction_mₑ": {"in the ab plane": 2.0, "along c": "over 50"}, "hole_density_of_states_mass_mₑ": 4.2, "effective_density_of_valence_states_at_300_K_per_cm3": 2.2e+20, "valence_top_at": "Γ", "distance_to_the_next_valence_band_of_its_spin_eV": 0.68}, "structure": {"origin_choice": 2, "cell": {"a": 5.719, "c": 8.229}, "sites": [["K", "2a", 0.75, 0.25, 0], ["Na", "2c", 0.25, 0.25, 0.2421], ["Cm", "2b", 0.75, 0.25, 0.5], ["Nb", "2c", 0.25, 0.25, 0.743], ["O", "2c", 0.25, 0.25, 0.9664], ["O", "8j", 0.0194, 0.0194, 0.6715]], "relaxed_in": "r²SCAN", "starting_structure": "a guess, made by putting other elements into another crystal's structure, with its cell estimated from like compounds, by learned potentials and a fit to DFT's volumes"}, "ground_state": {"method": "r²SCAN", "program": "dft", "energy_above_hull_meV_per_atom": 0, "magnetic_order": "antiferromagnetic"}, "notes_on_the_results": {"notes": ["The valence band comes within 0.02 eV of its top at Z too.", "Holes, whose edge lies at Γ: 2.03 mₑ in the ab plane and 790 along c, with a harmonic mean of 3.05. Their band comes within 0.02 eV of that edge at Z, where the gap counts as direct. Their density-of-states mass, with all bands and valleys, is 4.22 mₑ. At the edge's own wavevector, the next band of its spin lies 0.82 eV lower. Among the states within 0.1 eV of the edge, that vertical distance falls to about 0.68 eV."], "on_the_method": {"known_error": "We have no test on magnets or on bands as narrow as its holes', whose masses depend strongly on the functional, and whose real carriers often hop as small polarons."}}, "run_times": {"this_property": ["r²SCAN single point with band energies, 5 runs (18 atoms, 150 k-points, spin-polarised): from 34 s (bands at 56 k-points) to 2.0 min (bands at 93 k-points) on 16 vCPUs, summing to 6.3 min.", "BoltzTraP2, band interpolation and Boltzmann transport (18 atoms, 8 bands, 155 irreducible k-points): 3 s on 4 vCPUs (AMD EPYC).", "Together these used 1.7 vCPU-hours."]}}